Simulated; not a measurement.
{"formula": "Ti8Cu3Zn", "space_group": "P4/mmm", "property": "Bader charges", "method": {"name": "r²SCAN, with Bader's analysis of the density", "program": "our DFT code", "known_error": "In our tests on over 100 crystals, our DFT code's and VASP's mean charges of an element differed by 0.01 e in the median, and by about 0.3 e at most, in perchlorates, where our DFT code's match a calculation with all the electrons."}, "notes": ["A Bader charge is not an oxidation state: in a salt it's usually smaller, and in an alloy it also counts how the atoms share the space.", "Our own script averages the atoms' charges, and gives any maximum of the density on a bond between two like atoms of a non-metal or metalloid to those atoms.", "Electrons between the atoms, as in an electride, count as an atom's unless the density has a maximum there."], "caution": "Some of these results are doubtful; see the notes after them.", "values": {"mean_charges_e": {"Ti": null, "Cu": -1.21, "Zn": -1.1}, "mean_basin_volumes_Å3": {"Ti": 13.3, "Cu": 18.2, "Zn": 19.2}, "electrons_outside_the_atoms_per_formula_unit": null}, "structure": {"cell": {"a": 2.931, "c": 21.538}, "sites": [["Ti", "2g", 0, 0, 0.1673], ["Ti", "2g", 0, 0, 0.3268], ["Ti", "2h", 0.5, 0.5, 0.0796], ["Ti", "2h", 0.5, 0.5, 0.4154], ["Cu", "1a", 0, 0, 0], ["Cu", "2h", 0.5, 0.5, 0.2476], ["Zn", "1b", 0, 0, 0.5]], "relaxed_in": "r²SCAN", "starting_structure": "a guess, made by putting other elements into another crystal's structure, and relaxing or resizing it with learned potentials"}, "ground_state": {"method": "r²SCAN", "program": "our DFT code", "energy_above_hull_meV_per_atom": 1, "magnetic_order": "none"}, "notes_on_the_results": {"notes": ["The density has maxima away from the nuclei, whose 1.16 electrons per formula unit belong to no atom.", "Some are so faint that a small change of the density could remove them. Ti has +0.74 e with them and about +0.59 without, so its charge is not settled.", "The basins leave out 3% of the cell, where the density is under 0.001 electrons per bohr³ or belongs to no atom."]}, "run_times": {"this_property": ["Our DFT code, r²SCAN single point with Bader charges (12 atoms, 576 k-points): 66 s on 4 vCPUs (AMD EPYC)."]}}